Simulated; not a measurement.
{"title": "Ordered monolayers of R–OH (R = butyl) on bare Ni(111)", "method": "Plane-wave PAW DFT in VASP 6.6.1, at 0 K with no vibrations. rev-vdW-DF2 relaxed the structures, and r²SCAN+rVV10, optB88-vdW and BEEF-vdW are single points on those. The three vdW-DFs use VASP's recommended PAW datasets at 500 eV, and r²SCAN+rVV10 harder ones at 600 eV. The single points have real-space projectors, a dipole correction and on a metal a finer mesh of k-points than the relaxations. Smearing is Gaussian, of 0.15 eV on a metal and otherwise 0.03, and energies are extrapolated to none. At each density, rigid molecules with extended chains were packed from random starts, the learned potential PET-MAD-S with D3 relaxed and varied the best of those, and DFT relaxed the lowest few. The free molecule is the lowest of up to four conformers, with its chain extended. Where a layer seemed to lie too high it had a further start, which was built from a like layer with another tail or on a like face, or came from a longer search on the potential. The face is a ferromagnet, with collinear spins.", "known_errors": "This kind of calculation missed our marks against measured monolayers, each of which was compared at its measured density, or else at the one with the lowest energy per molecule. For 33 layers the change of work function was off by 0.5 to 0.6 eV (69 to 87%, by the functional), mostly too negative, which is about as poor as guessing one value. Only 8 of those were measured from a clean face, and there rev-vdW-DF2 was off by 0.4 eV (56%). The tilts of 22 were off by 23° (109%), mostly too large. The thicknesses of 13 were off by 18%, and the densities of 18 by 19%, both mostly too small. The energies are unchecked. A second, harder search of 55 random layers found a packing over 0.1 eV lower for 3 of them, by up to 0.3 eV (16%). It moved their changes of work function, which depend strongly on the packing, by about 0.14 eV (12%) on average, and by up to 1.6 eV. Finer k-points moved 16 layers' energies by at most 0.02 eV (0.3% on average). The layer is a perfect crystal with at most three molecules in its cell, on a flat face. So small a cell can space the heads unevenly, which overstates a layer's crowding. A real layer has disordered chains, domains and pinholes, and may rebuild the face, as thiolates do on Cu, Ag and Au by binding adatoms. The search started from the stated form of the head, with acidic protons free to move, so another form may be lower. No barrier to forming the layer, or to its falling apart, was calculated. The energies leave out the entropy that a gas loses on binding, and any solvent, so they don't by themselves say which density forms. ", "face": {"name": "bare Ni(111)", "made": "The slab was cut from the bulk crystal, with 4 atomic layers. The lowest 2 are held at the bulk's places. It keeps the lattice constants of r²SCAN+rVV10, and was relaxed again in each layer's own cell."}, "molecule": {"formula": "C₄H₁₀O", "smiles": "OCCCC", "R": "butyl"}, "equation": "R–OH → RO* + ½ H₂", "notation": "* marks what is on the face, and a negative energy is downhill from the clean face and the gas. A tilt is from the face's normal, and the thickness runs from the clean face's highest atom to each molecule's highest, both other than H, and is averaged over the cell's molecules. The change of work function is that of the vacuum level over the face, against that under the slab. The change of moment is the whole cell's spin less the clean slab's, and is uncertain by about 0.2 μB, a third of a thiolate's.", "layers": [{"molecules_per_nm²": 5.5, "area_per_molecule_Å²": 18.2, "molecules_in_the_cell": 2, "k_points": "5×10, and 4×7 in r²SCAN+rVV10", "energy_of_the_equation_per_molecule_eV": {"rev-vdW-DF2": -0.7, "r²SCAN+rVV10": -1.06, "optB88-vdW": -0.88, "BEEF-vdW": -0.28}, "energy_per_area_in_rev-vdW-DF2_eV_per_nm²": -3.8, "change_of_work_function_eV": {"rev-vdW-DF2": -2.22, "r²SCAN+rVV10": -1.94, "optB88-vdW": -2.19, "BEEF-vdW": -2.04}, "change_of_moment_per_molecule_μB": {"rev-vdW-DF2": 0.1, "r²SCAN+rVV10": -0.1, "optB88-vdW": 0.1, "BEEF-vdW": 0.1}, "work_function_of_the_clean_slab_eV": {"rev-vdW-DF2": 5.37, "r²SCAN+rVV10": 5.02, "optB88-vdW": 5.38, "BEEF-vdW": 5.28}, "tilt_of_each_tail_degrees": [30, 25], "thickness_Å": 6.1, "gauche_bonds_within_the_cell's_tails": 0, "each_molecule's_bonds_to_the_face_Å": ["O–Ni 1.96, O–Ni 1.98, O–Ni 1.98", "O–Ni 1.95, O–Ni 1.97, O–Ni 2.04"], "packings_relaxed_with_the_potential": 80, "DFT's_other_packings_above_it_eV_per_molecule": [0.02, 0.08]}, {"molecules_per_nm²": 4.81, "area_per_molecule_Å²": 20.8, "molecules_in_the_cell": 1, "k_points": "10×10, and 7×7 in r²SCAN+rVV10", "energy_of_the_equation_per_molecule_eV": {"rev-vdW-DF2": -0.83, "r²SCAN+rVV10": -1.25, "optB88-vdW": -1.02, "BEEF-vdW": -0.42}, "energy_per_area_in_rev-vdW-DF2_eV_per_nm²": -4.0, "change_of_work_function_eV": {"rev-vdW-DF2": -2.22, "r²SCAN+rVV10": -1.92, "optB88-vdW": -2.18, "BEEF-vdW": -2.05}, "change_of_moment_per_molecule_μB": {"rev-vdW-DF2": 0.1, "r²SCAN+rVV10": -0.2, "optB88-vdW": 0.1, "BEEF-vdW": 0.1}, "work_function_of_the_clean_slab_eV": {"rev-vdW-DF2": 5.37, "r²SCAN+rVV10": 5.0, "optB88-vdW": 5.38, "BEEF-vdW": 5.28}, "tilt_of_each_tail_degrees": [42], "thickness_Å": 5.5, "gauche_bonds_within_the_cell's_tails": 0, "each_molecule's_bonds_to_the_face_Å": ["O–Ni 1.95, O–Ni 1.95, O–Ni 1.96"], "packings_relaxed_with_the_potential": 55, "DFT's_other_packings_above_it_eV_per_molecule": [0.01, 0.22]}, {"molecules_per_nm²": 3.85, "area_per_molecule_Å²": 26.0, "molecules_in_the_cell": 1, "k_points": "7×10, and 5×8 in r²SCAN+rVV10", "energy_of_the_equation_per_molecule_eV": {"rev-vdW-DF2": -0.87, "r²SCAN+rVV10": -1.21, "optB88-vdW": -1.03, "BEEF-vdW": -0.49}, "energy_per_area_in_rev-vdW-DF2_eV_per_nm²": -3.4, "change_of_work_function_eV": {"rev-vdW-DF2": -1.91, "r²SCAN+rVV10": -1.61, "optB88-vdW": -1.88, "BEEF-vdW": -1.75}, "change_of_moment_per_molecule_μB": {"rev-vdW-DF2": 0.2, "r²SCAN+rVV10": -0.2, "optB88-vdW": 0.2, "BEEF-vdW": 0.2}, "work_function_of_the_clean_slab_eV": {"rev-vdW-DF2": 5.37, "r²SCAN+rVV10": 5.01, "optB88-vdW": 5.39, "BEEF-vdW": 5.28}, "tilt_of_each_tail_degrees": [49], "thickness_Å": 5.1, "gauche_bonds_within_the_cell's_tails": 0, "each_molecule's_bonds_to_the_face_Å": ["O–Ni 1.96, O–Ni 1.97, O–Ni 1.97"], "packings_relaxed_with_the_potential": 54, "DFT's_other_packings_above_it_eV_per_molecule": [0.06, 0.06, 0.33]}], "between_the_densities": {"molecules_per_nm²_with_the_lowest_energy_per_molecule": {"rev-vdW-DF2": 3.85, "r²SCAN+rVV10": 4.81, "optB88-vdW": 3.85, "BEEF-vdW": 3.85}, "one_density_is_within_0.05_eV_of_the_lowest_in_every_method": true, "energy_of_each_added_molecule_eV": {"from 3.85 to 4.81 per nm²": {"rev-vdW-DF2": -0.7, "r²SCAN+rVV10": -1.4, "optB88-vdW": -1.0, "BEEF-vdW": -0.1}, "from 4.81 to 5.50 per nm²": {"rev-vdW-DF2": 0.2, "r²SCAN+rVV10": 0.2, "optB88-vdW": 0.1, "BEEF-vdW": 0.7}}, "note": "An added molecule's energy is a small difference between two layers, which magnifies their errors several times."}, "structure_of_one_layer": {"molecules_per_nm²": 4.81, "cell_Å": [[-2.45, 4.244, 0.0], [-4.901, 0.0, 0.0], [0.0, 0.0, 30.0]], "atoms_Å": ["Ni -3.68 3.54 1.00 held", "Ni -2.45 2.83 3.00 held", "Ni -6.13 2.12 5.00", "Ni -4.90 1.41 6.94", "Ni -2.45 1.41 1.00 held", "Ni -1.23 0.71 3.00 held", "Ni -7.35 4.24 5.00", "Ni -6.10 3.54 7.06", "Ni -6.13 3.54 1.00 held", "Ni -4.90 2.83 3.00 held", "Ni -3.67 2.13 5.00", "Ni -2.45 1.37 7.09", "Ni -4.90 1.41 1.00 held", "Ni -3.68 0.71 3.00 held", "Ni -4.90 4.25 5.09", "Ni -3.70 3.55 7.08", "O 0.01 -1.41 8.38", "C 0.14 -1.25 9.80", "C 1.08 -2.29 10.39", "C 1.41 -1.97 11.86", "C 2.29 -3.02 12.52", "H -0.86 -1.32 10.26", "H 0.53 -0.23 9.98", "H 0.63 -3.29 10.29", "H 2.01 -2.30 9.78", "H 1.90 -0.99 11.91", "H 0.47 -1.88 12.43", "H 1.81 -4.01 12.53", "H 2.52 -2.75 13.56", "H 3.25 -3.13 11.98"]}, "run_times": ["rev-vdW-DF2 relaxation of a molecule in VASP, with the learned potential PET-MAD-S choosing the steps, 2 runs (15 atoms): 256 to 331 s each on 32 vCPUs (AMD EPYC).", "single points of a molecule in VASP, in rev-vdW-DF2, optB88-vdW, BEEF-vdW (15 atoms): 272 s on 32 vCPUs (AMD EPYC).", "single points of a molecule in VASP, in r²SCAN+rVV10 (15 atoms): 201 s on 32 vCPUs (AMD EPYC).", "rev-vdW-DF2 relaxation of a molecule in VASP, with the learned potential PET-MAD-S choosing the steps (2 atoms): 160 s on 8 vCPUs (AMD EPYC).", "single points of a molecule in VASP, in rev-vdW-DF2, optB88-vdW, BEEF-vdW (2 atoms): 206 s on 8 vCPUs (AMD EPYC).", "single points of a molecule in VASP, in r²SCAN+rVV10 (2 atoms): 183 s on 8 vCPUs (AMD EPYC).", "search over packings with the learned potential PET-MAD-S and D3 (56 atoms): 227 s on 32 vCPUs (AMD EPYC).", "rev-vdW-DF2 relaxation in VASP, with the learned potential PET-MAD-S choosing the steps, 3 runs (56 atoms): 2,461 to 6,216 s each on 32 vCPUs (AMD EPYC, Intel Xeon).", "rev-vdW-DF2 relaxation in VASP, with the learned potential PET-MAD-S choosing the steps, 14 runs (16 to 34 atoms): 667 to 8,560 s each on 16 vCPUs (AMD EPYC, Intel Xeon).", "single points in VASP, in rev-vdW-DF2, optB88-vdW, BEEF-vdW, with spin, 8 runs (16 to 56 atoms): 2,269 to 4,670 s each on 32 vCPUs (AMD EPYC, Intel Xeon).", "single points in VASP, in r²SCAN+rVV10, with spin, 6 runs (16 to 56 atoms): 3,887 to 11,331 s each on 32 vCPUs (AMD EPYC, Intel Xeon).", "search over packings with the learned potential PET-MAD-S and D3, 2 runs (30 to 34 atoms): 142 to 158 s each on 16 vCPUs (AMD EPYC, Intel Xeon)."]}